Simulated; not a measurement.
{"property": "cleavage with guests", "host": "Cu", "host_structure": "fcc", "plane": "(1 1 1)", "guest": "Te on Cu sites", "coverage": "4.52 per nm², which is 1 in 4 of the plane's own cells", "series": ["The cleavage of fcc Cu on (1 1 1), with guests on Cu sites, 1 in 4 cells", "The cleavage of fcc Cu on (1 1 1), with Te on Cu sites"], "definition": "The guests lie in an ordered sheet at the cut. The work of separation is the energy to part the crystal at a cut, per unit area, and so is the sum of the two new faces' energies. The rigid one moves the two sides apart with no atom relaxed, and the traction is its slope with the opening. The relaxed work's change for each guest is the guest's energy on the new face less that in the crystal, which is the segregation energy in Rice and Wang's theory of embrittlement. A negative one weakens the crystal. The number of guests is fixed, as in a fast fracture, and every cell is neutral. The relaxed work takes them from their lowest form in the crystal to their lowest on a face, and the rigid one parts the crystal as it has relaxed around them. The rigid values are those of one cut. The cut one layer further along, or one that leaves the guests on the other half, can be weaker. Other defects of the same atoms in the crystal, such as an interstitial guest beside a vacancy, weren't searched, and may be lower. The z axis is the plane's normal, so a slab's upper face is (1 1 1).", "method": "r²SCAN in VASP 6.6.1 (a patched build), on 28 sites that are 14.4 Å thick, in a cell of 5.05 × 5.05 Å at 60°, with about 12.5 Å of vacuum once they're apart. The learned potential PET-MAD ranked the plane's cuts, of which r²SCAN's lowest was taken, and searched the clean faces for a reconstruction in this cell. It then relaxed the guest from the faces' outermost Cu sites, and from each sort of Cu site in the crystal, in 22 relaxations. r²SCAN relaxed the lowest forms, and every value and structure here is DFT's. In the crystal the plane's lattice and the cell's lean were held, and its height relaxed on the coarser mesh, so the traction at no opening isn't quite zero. The guest was given no moment of its own in its relaxations. Proposed forms in which a layer peels off, or a whole dense plane of a clean face slides onto other sites, were left out, since in a metastable crystal they begin another phase. The slab's middle, with 4 of its atoms, was held as in the crystal. The rest was relaxed on 36 k-points, and the energy is on 108 k-points, with Methfessel–Paxton smearing of 0.3 eV and, where its faces differ, a dipole correction. A relaxation had that only if the slab has a gap and its two vacuum levels differ by over 1 eV. The closed cell has the same points in the plane, and its cut was opened by lengthening its third vector, with fewer points along that as it opens, which can move the curve's tail by up to 3% of the work. All values are from plane waves to 600 eV and the PAW datasets Cu_GW and Te. Stresses were corrected for the basis's Pulay stress. The clean cells were run without spin. PBEsol, RPBE and r²SCAN+rVV10 repeated the key energies, and the traction at r²SCAN's peak, as single points on its structures, strained to their own lattices, but for r²SCAN+rVV10, which is on r²SCAN's. The other functionals had the starting moments of r²SCAN's magnetic states, and tried no others. Bader's charges are from critic2. Neighbours are listed out to 3.08 Å, or to 1.22 times the nearest one's distance if that is more, and gaps are those on the k-mesh. There is no spin–orbit coupling, zero-point motion or temperature.", "known_errors": "On the cases calculated so far, the main method missed its check against published measurements, most of them taken from abstracts or at second hand: against solutes' measured enthalpies of segregation to elements' surfaces, the sign was right in 63 of 69. The size was off by 85% (0.33 eV) at the median of 30, and typically 1.7 times the measured one, and the order was right in 87% of the pairs whose measurements differ by over 30%. In a few tests, a finer k-mesh, a thicker slab or single points in a second code, our DFT code, moved a guest's change in the relaxed work by about 0.01 eV, or under 1% of its cell's work. A harder search of 9 random cases moved none by over 0.01 eV. Those forms are included, but a face, or a guest on a site, may have a lower one too. The changes in the rigid work and the traction depend far more on the guest's form, and on how it lies to the cut: with N in AlN, two equally low forms give the first as 0.0 and −1.0 eV. ", "change_in_the_relaxed_work_eV_per_guest": {"r2SCAN": -2.93, "PBEsol": -2.59, "RPBE": -2.29, "r2SCAN+rVV10": -2.93}, "agreement_on_that_change": "The methods agree on the sign. They span 0.64 eV, or 24% of their mean size.", "change_in_the_relaxed_work_percent": {"r2SCAN": -67.5, "PBEsol": -57.4, "RPBE": -70.5, "r2SCAN+rVV10": -56.9}, "change_in_the_rigid_work_eV_per_guest": {"r2SCAN": -1.92, "PBEsol": -1.77, "RPBE": -1.53, "r2SCAN+rVV10": -1.94}, "change_in_the_peak_traction_percent": {"r2SCAN": -42.3, "PBEsol": -36.2, "RPBE": -40.1, "r2SCAN+rVV10": -39.2}, "agreement_on_the_traction's_change": "The methods agree on the sign. They span 6.1 percentage points, or 15% of their mean size.", "relaxed_work_of_separation_J_per_m2": {"with_guests": {"r2SCAN": 1.022, "PBEsol": 1.399, "RPBE": 0.656, "r2SCAN+rVV10": 1.605}, "clean": {"r2SCAN": 3.14, "PBEsol": 3.29, "RPBE": 2.22, "r2SCAN+rVV10": 3.72}}, "peak_traction_GPa": {"with_guests": {"r2SCAN": 12.8, "PBEsol": 15.1, "RPBE": 10.4, "r2SCAN+rVV10": 14.6}, "clean": {"r2SCAN": 22.2, "PBEsol": 23.7, "RPBE": 17.3, "r2SCAN+rVV10": 24.0}}, "cut": {"bonds_broken_in_the_cell": "12 Cu–Cu of 2.53 Å", "outermost_atoms": "4 Cu on both faces", "gap_between_its_atomic_planes_ang": 2.06}, "perfect_crystal_r2SCAN": {"space_group": "Fm-3m (225)", "conventional_cell_to_which_the_indices_refer": {"a_ang": 3.573}, "atoms": [{"element": "Cu", "neighbours_ang": "12 Cu at 2.527", "bader_charge_e": 0.0}]}, "guest_in_the_crystal_r2SCAN": {"distance_from_the_cut's_middle_ang": 1.13, "neighbours_ang": "6 Cu at 2.527, 6 Cu at 2.708", "bader_charge_e": -0.08, "expansion_along_the_normal_ang": 0.35, "starts_on_the_coarser_mesh": [{"start": "one of the search's", "ended": "as the one given"}], "structure": {"cell_ang": [[5.053, 0.0, 0.0], [2.527, 4.376, 0.0], [-2.527, -1.459, 14.789]], "atoms_ang": ["Cu 1.263 0.729 1.155", "Cu 2.525 1.458 3.244", "Cu 3.790 2.188 5.305", "Cu 5.053 2.917 7.368", "Cu 6.317 3.647 9.409", "Cu 7.554 4.361 11.471", "Cu 2.501 2.933 1.206", "Cu 3.790 3.649 3.244", "Cu 5.053 4.377 5.308", "Cu 6.317 5.107 7.368", "Cu 7.578 5.836 9.432", "Cu 8.844 6.595 11.471", "Cu 10.107 7.294 13.732", "Cu 3.790 0.699 1.206", "Cu 5.055 1.458 3.244", "Cu 6.317 2.187 5.308", "Cu 7.581 2.917 7.368", "Cu 8.844 3.645 9.432", "Cu 10.133 4.361 11.471", "Cu 11.370 5.106 13.732", "Cu 5.080 2.933 1.206", "Cu 6.317 3.647 3.267", "Cu 7.581 4.377 5.308", "Cu 8.844 5.106 7.371", "Cu 10.109 5.836 9.432", "Cu 11.370 6.565 11.522", "Cu 12.634 7.294 13.732", "Te 8.844 5.106 13.732"]}}, "guest_on_a_face_r2SCAN": {"face": "upper", "height_over_the_host's_outermost_atom_ang": 1.07, "neighbours_ang": "6 Cu at 2.743", "bader_charge_e": -0.26, "work_function_eV": {"upper_face": 4.6, "lower_face": 4.85}, "starts_on_the_coarser_mesh": [{"start": "one of the search's", "ended": "as the one given"}], "structure": {"cell_ang": [[5.053, 0.0, 0.0], [2.527, 4.376, 0.0], [0.0, 0.0, 24.9]], "atoms_ang": ["Cu 1.264 0.729 6.282", "Cu 2.526 1.457 8.331", "Cu 3.791 2.187 10.379", "Cu 5.054 2.917 12.439", "Cu 6.317 3.646 14.493", "Cu 7.583 4.377 16.557", "Cu 2.526 2.918 6.290", "Cu 3.791 3.648 8.331", "Cu 5.056 4.375 10.384", "Cu 6.317 5.105 12.439", "Cu 7.587 5.831 14.494", "Cu 8.844 6.561 16.557", "Cu 10.104 7.295 18.581", "Cu 3.791 0.727 6.290", "Cu 5.055 1.457 8.331", "Cu 6.317 2.190 10.384", "Cu 7.581 2.917 12.439", "Cu 8.844 3.653 14.494", "Cu 10.105 4.377 16.557", "Cu 11.371 5.101 18.581", "Cu 5.056 2.918 6.290", "Cu 6.317 3.646 8.330", "Cu 7.579 4.375 10.384", "Cu 8.844 5.105 12.439", "Cu 10.101 5.831 14.494", "Cu 11.371 6.564 16.525", "Cu 12.637 7.295 18.581", "Te 8.844 5.105 19.648"]}}, "clean_slab_r2SCAN": {"work_function_eV": 4.85, "largest_move_from_the_crystal's_sites_ang": 0.03}, "rigid_opening_with_guests_r2SCAN": {"columns": ["opening_ang", "energy_J_per_m2", "traction_GPa"], "rows": ["0 | 0.0 | -0.1", "0.25 | 0.153 | 10.9", "0.45 | 0.396 | 12.8", "0.65 | 0.647 | 12.0", "0.9 | 0.921 | 9.85", "1.4 | 1.297 | 5.71", "2.2 | 1.583 | 2.17", "apart | 1.757 | –"]}, "rigid_opening_clean_r2SCAN": {"columns": ["opening_ang", "energy_J_per_m2", "traction_GPa"], "rows": ["0 | 0.0 | -0.19", "0.25 | 0.274 | 18.7", "0.45 | 0.694 | 22.2", "0.65 | 1.133 | 21.2", "0.9 | 1.622 | 17.8", "1.4 | 2.318 | 10.5", "2.2 | 2.866 | 4.09", "apart | 3.148 | –"]}, "run_times": ["r²SCAN relaxation of the crystal, in VASP (1 atoms): 227 s on 16 vCPUs (AMD EPYC).", "a search of cuts and their faces on the learned potential PET-MAD (7 atoms): 66 s on 16 vCPUs (Intel Xeon).", "r²SCAN relaxation of a slab, in VASP (7 atoms): 104 s on 16 vCPUs (AMD EPYC).", "r²SCAN relaxation of a slab, from a shake, in VASP (7 atoms): 236 s on 16 vCPUs (AMD EPYC).", "a search of faces in a wider cell on the learned potential PET-MAD (28 atoms): 185 s on 16 vCPUs (AMD EPYC).", "r²SCAN relaxation of a slab, in VASP, 2 runs (28 atoms): 208 to 1,028 s each on 32 vCPUs (AMD EPYC).", "r²SCAN relaxation of a slab, from a shake, in VASP (28 atoms): 1,334 s on 32 vCPUs (AMD EPYC).", "a search of a guest's sites on the learned potential PET-MAD (28 atoms): 138 s on 16 vCPUs (AMD EPYC).", "r²SCAN single point of the closed cell, in VASP, 3 runs (28 atoms): 262 to 1,073 s each on 32 vCPUs (AMD EPYC, Intel Xeon).", "r²SCAN single point of a slab, in VASP, 4 runs (28 atoms): 342 to 851 s each on 32 vCPUs (AMD EPYC).", "r²SCAN single point of a partly opened cut, in VASP, 12 runs (28 atoms): 322 to 592 s each on 32 vCPUs (AMD EPYC, Intel Xeon).", "PBEsol relaxation of the crystal, in VASP (1 atoms): 38 s on 16 vCPUs (AMD EPYC).", "PBEsol single point of the closed cell, in VASP, 2 runs (28 atoms): 371 to 480 s each on 32 vCPUs (AMD EPYC).", "PBEsol single point of a slab, in VASP, 4 runs (28 atoms): 242 to 380 s each on 32 vCPUs (AMD EPYC).", "PBEsol single point of a partly opened cut, in VASP, 2 runs (28 atoms): 206 to 213 s each on 32 vCPUs (AMD EPYC, Intel Xeon).", "RPBE relaxation of the crystal, in VASP (1 atoms): 43 s on 16 vCPUs (AMD EPYC).", "RPBE single point of the closed cell, in VASP, 2 runs (28 atoms): 441 to 794 s each on 32 vCPUs (AMD EPYC).", "RPBE single point of a slab, in VASP, 4 runs (28 atoms): 281 to 365 s each on 32 vCPUs (AMD EPYC, Intel Xeon).", "RPBE single point of a partly opened cut, in VASP, 2 runs (28 atoms): 268 to 284 s each on 32 vCPUs (AMD EPYC, Intel Xeon).", "r²SCAN+rVV10 single point of the closed cell, in VASP, 2 runs (28 atoms): 974 to 982 s each on 32 vCPUs (AMD EPYC).", "r²SCAN+rVV10 single point of a slab, in VASP, 4 runs (28 atoms): 476 to 827 s each on 32 vCPUs (AMD EPYC, Intel Xeon).", "r²SCAN+rVV10 single point of a partly opened cut, in VASP, 2 runs (28 atoms): 475 to 835 s each on 32 vCPUs (AMD EPYC).", "r²SCAN relaxation of the crystal with its guest, in VASP (28 atoms): 593 s on 32 vCPUs (AMD EPYC)."]}